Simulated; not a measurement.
{"formula": "CsTlTiSe3", "space_group": "C2/m", "property": "effective masses", "method": {"name": "r²SCAN+rVV10 without spin–orbit coupling or phonons, as the bare bands' conductivity masses, averaged over each edge's carriers at 300 K", "program": "The DFT code and BoltzTraP2 26.3.1"}, "notes": ["A carrier's mass is the harmonic mean over directions.", "The distance to the next band is the least at one k-point, among the states within 0.1 eV of the edge.", "Spin–orbit coupling on its heavy atoms can change the masses markedly.", "Coordinates of k are in the reciprocal axes of the conventional cell.", "The remaining notes are on the crystal's structure and ground state.", "The gap in r²SCAN+rVV10 is typically 20 to 30% too narrow, by our tests."], "caution": "Some of these results are doubtful; see the notes after them.", "values": {"electron_mass_mₑ": 5.7, "electron_masses_by_direction_mₑ": {"along b": 2.3, "at 16° from a": 16, "at 16° from the normal to the ab plane": 42}, "electron_density_of_states_mass_mₑ": 7.9, "effective_density_of_conduction_states_at_300_K_per_cm3": 5.6e+20, "conduction_bottom_at": "zone-boundary point k = (0, 0, 0.5)", "distance_to_the_next_conduction_band_eV": 0.6, "hole_mass_mₑ": 2.8, "hole_masses_by_direction_mₑ": {"along b": 1.4, "at 7° from the normal to the ab plane": 3.7, "at 7° from a": 14}, "hole_density_of_states_mass_mₑ": 7.8, "effective_density_of_valence_states_at_300_K_per_cm3": 5.5e+20, "valence_top_at": "zone-boundary point k = (0.5, 0.5, 0)", "distance_to_the_next_valence_band_eV": 0.0}, "structure": {"cell": {"a": 13.742, "b": 7.158, "c": 10.118, "beta": 124.74}, "sites": [["Cs", "4i", 0.2011, 0, 0.8303], ["Tl", "4i", 0.3944, 0, 0.6069], ["Ti", "4i", 0.1175, 0, 0.1865], ["Se", "4g", 0, 0.2528, 0], ["Se", "4i", 0.1196, 0, 0.4187], ["Se", "4i", 0.313, 0, 0.2599]], "relaxed_in": "r²SCAN+rVV10", "starting_structure": "a guess, made by putting other elements into another crystal's structure, and relaxing or resizing it with learned potentials"}, "ground_state": {"method": "r²SCAN+rVV10", "program": "dft", "energy_above_hull_meV_per_atom": 25, "magnetic_order": "none"}, "notes_on_the_results": {"notes": ["The conduction band comes within 0.02 eV of its bottom at Γ too.", "The valence band comes within 0.02 eV of its top at Γ too.", "HSE06 puts a band edge in another valley, so the masses may differ from these."], "on_the_method": {"known_error": "We have no test on bands as narrow as its electrons', whose masses depend strongly on the functional, and whose real carriers often hop as small polarons, while in our tests the holes' masses of nine semiconductors were 13% off HSE06's."}}, "run_times": {"this_property": ["r²SCAN+rVV10 single point with band energies, 5 runs (12 atoms, 30 k-points): from 11 s (bands at 44 k-points) to 51 s (bands at 320 k-points) on 16 vCPUs, summing to 2.8 min.", "r²SCAN+rVV10 single point with band energies (12 atoms, 30 k-points, bands at 2 k-points): 24 s on 4 vCPUs (Intel Xeon).", "BoltzTraP2, band interpolation and Boltzmann transport (12 atoms, 6 bands, 566 irreducible k-points): 5 s on 4 vCPUs (Intel Xeon).", "Together these used 47 vCPU-minutes."]}}